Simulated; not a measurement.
{"series": "Selective deposition: each precursor on a layer of SiMe(NMe₂)₃ [tris(dimethylamino)(methyl)silane] on methylated amorphous SiO₂ (a model of SiOCH), with 2.8 Si–CH₃ and 1.4 OH per nm²", "what_changes": "the precursor", "about": "These values are gathered from the members' own records, and the series may have further members that aren't given here. A pair of members is compared in the methods that have both. The methods disagree on it if two put it in opposite orders, each by more than any stated margin, and it's otherwise too close to tell if one is within that margin. Signs are counted likewise. A percentage is null where the mean size is within the margin. Agreement between methods doesn't show that they're right.", "quantities": [{"quantity": "the whole precursor's adsorption energy on the full layer, in eV", "methods_and_checks": ["Plane-wave PAW DFT on slabs in the DFT code. Learned potentials proposed the structures, r²SCAN+rVV10 converged them, and any other method is a single point on those. Energies have no zero-point terms. Each member has the fastest of its searched reactions, by transition-state theory at 250 °C and 10 Pa, so the sort can change along the series. A product can fall back until its by-product leaves, or until a further step uses it up, which is assumed to take a second. An H atom that splits off an arriving molecule on a metal is assumed not to return. The layer is one packing in a small periodic cell, on an ideal slab, and a missing molecule repeats in every cell. A real layer has a range of gaps, and boundaries and dirt, and can spread aside to make room. A co-reactant can also change it, as by hydrolysing a silane's remaining ligands. So these numbers don't say whether a real film grows. No barrier in a layer has been checked against a measurement. Forty cases on layers were searched again, from another seed and with twice the effort. In r²SCAN+rVV10, 76 bound states moved by 0.06 eV on average (5% of the binding), and three were lower by 0.2 to 0.9 eV. 126 reactions' tops moved by 0.15 eV (13% of their mean distance from the gas's level): 12 were lower by 0.2 to 1.3 eV, and 14 higher by 0.2 to 1.0. So the fastest rate at 250 °C moved over a hundredfold on 17 of 75 faces. Both searches share their potentials and their rules for sites, and can miss the same path. These are calculated steps on ideal slabs, and no forecast of whether or where a film grows, even where the methods agree. A rule that we built on such steps called 22 of 50 published cases of selective deposition rightly (44%), where always saying “no selectivity” gets 25."], "members": [{"member": "Ru(EtCp)₂ [bis(ethylcyclopentadienyl)ruthenium]", "r²SCAN+rVV10": -0.71, "rev-vdW-DF2": -0.64, "optB88-vdW": -0.92, "HSE06-D3(BJ)": -0.79, "ωB97M-V": -0.81}, {"member": "Ru(tmm)(CO)₃ [tricarbonyl(trimethylenemethane)ruthenium]", "r²SCAN+rVV10": -0.56, "rev-vdW-DF2": -0.5, "optB88-vdW": -0.77, "HSE06-D3(BJ)": -0.63, "ωB97M-V": -0.59}], "agreement": {"margin": 0.1, "all methods": {"on_each_member's_sign": {"agree": 2, "disagree": 0}, "on_each_pair's_order": {"agree": 1, "disagree": 0}}, "rev-vdW-DF2 against r²SCAN+rVV10": {"on_each_member's_sign": {"agree": 2, "disagree": 0}, "on_each_pair's_order": {"agree": 1, "disagree": 0}, "mean_difference": 0.065, "mean_absolute_difference_as_percent_of_the_mean_size": 10.2, "mean_absolute_difference_in_changes_between_members_as_percent_of_their_mean_size": 6.7}, "optB88-vdW against r²SCAN+rVV10": {"on_each_member's_sign": {"agree": 2, "disagree": 0}, "on_each_pair's_order": {"agree": 1, "disagree": 0}, "mean_difference": -0.21, "mean_absolute_difference_as_percent_of_the_mean_size": 33.1, "mean_absolute_difference_in_changes_between_members_as_percent_of_their_mean_size": 0.0}, "HSE06-D3(BJ) against r²SCAN+rVV10": {"on_each_member's_sign": {"agree": 2, "disagree": 0}, "on_each_pair's_order": {"agree": 1, "disagree": 0}, "mean_difference": -0.075, "mean_absolute_difference_as_percent_of_the_mean_size": 11.8, "mean_absolute_difference_in_changes_between_members_as_percent_of_their_mean_size": 6.7}, "ωB97M-V against r²SCAN+rVV10": {"on_each_member's_sign": {"agree": 2, "disagree": 0}, "on_each_pair's_order": {"agree": 1, "disagree": 0}, "mean_difference": -0.065, "mean_absolute_difference_as_percent_of_the_mean_size": 10.2, "mean_absolute_difference_in_changes_between_members_as_percent_of_their_mean_size": 46.7}}}, {"quantity": "the energy of the fastest reaction's top on the full layer, from the reactants, in eV", "methods_and_checks": ["Plane-wave PAW DFT on slabs in the DFT code. Learned potentials proposed the structures, r²SCAN+rVV10 converged them, and any other method is a single point on those. Energies have no zero-point terms. Each member has the fastest of its searched reactions, by transition-state theory at 250 °C and 10 Pa, so the sort can change along the series. A product can fall back until its by-product leaves, or until a further step uses it up, which is assumed to take a second. An H atom that splits off an arriving molecule on a metal is assumed not to return. The layer is one packing in a small periodic cell, on an ideal slab, and a missing molecule repeats in every cell. A real layer has a range of gaps, and boundaries and dirt, and can spread aside to make room. A co-reactant can also change it, as by hydrolysing a silane's remaining ligands. So these numbers don't say whether a real film grows. No barrier in a layer has been checked against a measurement. Forty cases on layers were searched again, from another seed and with twice the effort. In r²SCAN+rVV10, 76 bound states moved by 0.06 eV on average (5% of the binding), and three were lower by 0.2 to 0.9 eV. 126 reactions' tops moved by 0.15 eV (13% of their mean distance from the gas's level): 12 were lower by 0.2 to 1.3 eV, and 14 higher by 0.2 to 1.0. So the fastest rate at 250 °C moved over a hundredfold on 17 of 75 faces. Both searches share their potentials and their rules for sites, and can miss the same path. These are calculated steps on ideal slabs, and no forecast of whether or where a film grows, even where the methods agree. A rule that we built on such steps called 22 of 50 published cases of selective deposition rightly (44%), where always saying “no selectivity” gets 25."], "members": [{"member": "Ru(EtCp)₂ [bis(ethylcyclopentadienyl)ruthenium]", "note": "O–H* + Ru(EtCp)₂ → O–Ru(EtCp)* + EtCpH.", "r²SCAN+rVV10": 1.76, "rev-vdW-DF2": 1.77, "optB88-vdW": 1.32, "HSE06-D3(BJ)": 1.86, "ωB97M-V": 1.98}, {"member": "Ru(tmm)(CO)₃ [tricarbonyl(trimethylenemethane)ruthenium]", "note": "Ru(tmm)(CO)₃ → Ru(tmm)(CO)₂* + CO.", "r²SCAN+rVV10": 1.42, "rev-vdW-DF2": 1.45, "optB88-vdW": 1.12, "HSE06-D3(BJ)": 1.31, "ωB97M-V": 1.15}], "agreement": {"margin": 0.1, "all methods": {"on_each_member's_sign": {"agree": 2, "disagree": 0}, "on_each_pair's_order": {"agree": 1, "disagree": 0}}, "rev-vdW-DF2 against r²SCAN+rVV10": {"on_each_member's_sign": {"agree": 2, "disagree": 0}, "on_each_pair's_order": {"agree": 1, "disagree": 0}, "mean_difference": 0.02, "mean_absolute_difference_as_percent_of_the_mean_size": 1.3, "mean_absolute_difference_in_changes_between_members_as_percent_of_their_mean_size": 5.9}, "optB88-vdW against r²SCAN+rVV10": {"on_each_member's_sign": {"agree": 2, "disagree": 0}, "on_each_pair's_order": {"agree": 1, "disagree": 0}, "mean_difference": -0.37, "mean_absolute_difference_as_percent_of_the_mean_size": 23.3, "mean_absolute_difference_in_changes_between_members_as_percent_of_their_mean_size": 41.2}, "HSE06-D3(BJ) against r²SCAN+rVV10": {"on_each_member's_sign": {"agree": 2, "disagree": 0}, "on_each_pair's_order": {"agree": 1, "disagree": 0}, "mean_difference": -0.005, "mean_absolute_difference_as_percent_of_the_mean_size": 6.6, "mean_absolute_difference_in_changes_between_members_as_percent_of_their_mean_size": 61.8}, "ωB97M-V against r²SCAN+rVV10": {"on_each_member's_sign": {"agree": 2, "disagree": 0}, "on_each_pair's_order": {"agree": 1, "disagree": 0}, "mean_difference": -0.025, "mean_absolute_difference_as_percent_of_the_mean_size": 15.4, "mean_absolute_difference_in_changes_between_members_as_percent_of_their_mean_size": 144.1}}}]}